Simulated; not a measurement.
{"series": "Ir clusters on bare InP(110)", "what_changes": "the number of atoms", "about": "These values are gathered from the members' own records, and the series may have further members that aren't given here. A pair of members is compared in the methods that have both. The methods disagree on it if two put it in opposite orders, each by more than any stated margin, and it's otherwise too close to tell if one is within that margin. Signs are counted likewise. A percentage is null where the mean size is within the margin. Agreement between methods doesn't show that they're right.", "quantities": [{"quantity": "energy per atom over the bulk metal, in eV", "methods_and_checks": ["Slab DFT in our DFT code, on the lowest flat and heaped clusters that a search with learned potentials and DFT found. Each semilocal method relaxed those, and any hybrid's or VASP's values are single points. A positive binding is a gain. One that breaks or much stretches a bond of the slab counts as reacted, and is used only where no other was found, or where most clusters react. A cluster is heaped if an atom sits on top of others, or stands over 1.2 Å above one and clearly further from the slab, so an upright one counts. Any other is called flat, and can be tilted, puckered or even three-dimensional. Either may be a saddle. This method missed our own marks against measurements. In r²SCAN+rVV10, dimers' binding on metals had a median error of 47% (0.09 eV; always guessing the measured median gives 34%), too strong in 6 of 14, with the right sign in 10 of 11 changes over 0.1 eV. Lone atoms' binding, nearly all on metals, had a median error of 26% (0.53 eV; always guessing the measured median gives 15%), too strong in 21 of 26, with the right sign in 48 of 62 changes over 0.1 eV. Whether the flat cluster of six is the lower gave the observed wetting in 50 of 59 pairs, and wrongly said 'wets' in 9 and 'does not wet' in 0, while guessing that metals alone are wetted gets 50. No nitride, silica or passivated face was among these. The search can miss a form's lowest cluster, and the slab, its mesh or a sheet's cell can be too small. A search of twice the effort from another seed, on 25 random pairs whose surface mostly stays intact, ended over 0.1 eV lower for 8 of 129 structures and as much higher for 1 (by at most 1.2 eV, or 11% of that one's binding against free atoms). It found 6 forms that the first hadn't, and missed 3. With a denser mesh (and a metal one layer thicker) or a wider sheet, the binding per atom of 12 clusters of four against free atoms moved by at most 0.09 eV (2%). Heaped less flat moved by at most 0.11 eV (10% of its mean size), but for one case whose new search missed the lowest heap, by 2.0 eV."], "members": [{"member": "2 atoms", "note": "The surface reacts, and a lower structure may well have been missed.", "r²SCAN+rVV10": 0.83, "PBEsol": 0.66, "rev-vdW-DF2": 0.61}, {"member": "3 atoms", "note": "The surface reacts, and a lower structure may well have been missed.", "r²SCAN+rVV10": 0.61, "PBEsol": 0.47, "rev-vdW-DF2": 0.43}], "agreement": {"margin": 0.04, "all methods": {"on_each_member's_sign": {"agree": 2, "disagree": 0}, "on_each_pair's_order": {"agree": 1, "disagree": 0}}, "PBEsol against r²SCAN+rVV10": {"on_each_member's_sign": {"agree": 2, "disagree": 0}, "on_each_pair's_order": {"agree": 1, "disagree": 0}, "mean_difference": -0.155, "mean_absolute_difference_as_percent_of_the_mean_size": 21.5, "mean_absolute_difference_in_changes_between_members_as_percent_of_their_mean_size": 13.6}, "rev-vdW-DF2 against r²SCAN+rVV10": {"on_each_member's_sign": {"agree": 2, "disagree": 0}, "on_each_pair's_order": {"agree": 1, "disagree": 0}, "mean_difference": -0.2, "mean_absolute_difference_as_percent_of_the_mean_size": 27.8, "mean_absolute_difference_in_changes_between_members_as_percent_of_their_mean_size": 18.2}}}]}